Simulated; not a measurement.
{"series": "Adsorption of compounds of Al on chlorinated rutile TiO₂(110), with 2.6 terminal Cl and 2.6 bridging Cl per nm², beyond DFT", "what_changes": "the ligands", "about": "These values are gathered from the members' own records, and the series may have further members that aren't given here. A pair of members is compared in the methods that have both. The methods disagree on it if two put it in opposite orders, each by more than any stated margin, and it's otherwise too close to tell if one is within that margin. Signs are counted likewise. A percentage is null where the mean size is within the margin. Agreement between methods doesn't show that they're right.", "quantities": [{"quantity": "adsorption energy, in eV", "methods_and_checks": ["Plane-wave PAW DFT, with one adsorbate in a periodic slab's cell. A learned potential proposed the poses, r²SCAN+rVV10 relaxed the best, and the other functionals took its lowest structure, which they relaxed again on metals and left as it was elsewhere, so another form may be lower in them. Each value is for the lowest structure found in which the adsorbate stays whole, counted from the clean slab and the free adsorbate, and is negative for binding. A member that reacted in every start, or in effect in its lowest structure, is missing. Reactions weren't searched for and no barrier was calculated, so a member with no remark on a lower product may be only metastable too. Members can also differ in their cell, as each one's coverage shows, and unlike surfaces in their slab's thickness and in how fully they're ended. The methods beyond DFT are single points on r²SCAN+rVV10's structures. The RPA takes the whole slab and PBEsol's orbitals, and rSE adds renormalised single excitations. A CCSD(T)-corrected value is RPA+rSE's on the slab, or failing that r²SCAN+rVV10's, plus CCSD(T)'s difference from it on a capped cluster."], "members": [{"member": "AlCl3", "note": "0.9 per nm²; Cl bonded to the surface's Ti at 2.57 Å; counted from the monomer, though its vapour can be largely dimers; in r²SCAN+rVV10 its class is unchecked against measurements; in RPA+rSE its class is unchecked against measurements", "RPA+rSE": -2.16, "RPA": -1.48, "r²SCAN+rVV10": -1.77, "rev-vdW-DF2": -1.52, "RPBE-D3": -1.37, "HSE06-D3": -1.96, "ωB97M-V": -1.78}, {"member": "AlMe2Cl", "note": "0.9 per nm²; Cl bonded to the surface's Ti at 2.48 Å; counted from the monomer, though its vapour can be largely dimers; the search also met a lower product of a reaction, at -3.47 eV in r²SCAN+rVV10; in r²SCAN+rVV10 its class is unchecked against measurements; in RPA+rSE its class is unchecked against measurements", "RPA+rSE": -2.12, "RPA": -1.39, "r²SCAN+rVV10": -1.7, "rev-vdW-DF2": -1.45, "RPBE-D3": -1.32, "HSE06-D3": -1.85, "ωB97M-V": -1.72}, {"member": "AlMe3", "note": "0.9 per nm²; C bonded to the surface's Ti at 2.16 Å; counted from the monomer, though its vapour can be largely dimers; the search also met a lower product of a reaction, at -3.41 eV in r²SCAN+rVV10; that product may have a partly filled band, so its energy may depend more than usual on the coverage; in r²SCAN+rVV10 its class is unchecked against measurements; its own record has a doubt; in RPA+rSE its class is unchecked against measurements", "RPA+rSE": -1.05, "RPA": -0.98, "r²SCAN+rVV10": -1.18, "rev-vdW-DF2": -0.93, "RPBE-D3": -0.99, "HSE06-D3": -1.35, "ωB97M-V": -1.29}], "agreement": {"margin": 0.05, "all methods": {"on_each_member's_sign": {"agree": 3, "disagree": 0}, "on_each_pair's_order": {"agree": 2, "disagree": 0, "too_close_to_tell": 1}}, "RPA against RPA+rSE": {"on_each_member's_sign": {"agree": 3, "disagree": 0}, "on_each_pair's_order": {"agree": 2, "disagree": 0, "too_close_to_tell": 1}, "mean_difference": 0.493, "mean_absolute_difference_as_percent_of_the_mean_size": 27.8, "mean_absolute_difference_in_changes_between_members_as_percent_of_their_mean_size": 59.5}, "r²SCAN+rVV10 against RPA+rSE": {"on_each_member's_sign": {"agree": 3, "disagree": 0}, "on_each_pair's_order": {"agree": 2, "disagree": 0, "too_close_to_tell": 1}, "mean_difference": 0.227, "mean_absolute_difference_as_percent_of_the_mean_size": 17.6, "mean_absolute_difference_in_changes_between_members_as_percent_of_their_mean_size": 49.5}, "rev-vdW-DF2 against RPA+rSE": {"on_each_member's_sign": {"agree": 3, "disagree": 0}, "on_each_pair's_order": {"agree": 2, "disagree": 0, "too_close_to_tell": 1}, "mean_difference": 0.477, "mean_absolute_difference_as_percent_of_the_mean_size": 26.8, "mean_absolute_difference_in_changes_between_members_as_percent_of_their_mean_size": 49.5}, "RPBE-D3 against RPA+rSE": {"on_each_member's_sign": {"agree": 3, "disagree": 0}, "on_each_pair's_order": {"agree": 2, "disagree": 0, "too_close_to_tell": 1}, "mean_difference": 0.55, "mean_absolute_difference_as_percent_of_the_mean_size": 31.0, "mean_absolute_difference_in_changes_between_members_as_percent_of_their_mean_size": 66.7}, "HSE06-D3 against RPA+rSE": {"on_each_member's_sign": {"agree": 3, "disagree": 0}, "on_each_pair's_order": {"agree": 2, "disagree": 0, "too_close_to_tell": 1}, "mean_difference": 0.0567, "mean_absolute_difference_as_percent_of_the_mean_size": 14.4, "mean_absolute_difference_in_changes_between_members_as_percent_of_their_mean_size": 51.4}, "ωB97M-V against RPA+rSE": {"on_each_member's_sign": {"agree": 3, "disagree": 0}, "on_each_pair's_order": {"agree": 2, "disagree": 0, "too_close_to_tell": 1}, "mean_difference": 0.18, "mean_absolute_difference_as_percent_of_the_mean_size": 19.1, "mean_absolute_difference_in_changes_between_members_as_percent_of_their_mean_size": 57.7}}}]}